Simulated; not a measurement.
{"series": "Ti at the Σ3 (111)[1-10] symmetric tilt boundary of fcc metals", "what_changes": "the host", "about": "These values are gathered from the members' own records, and the series may have further members that aren't given here. A pair of members is compared in the methods that have both. The methods disagree on it if two put it in opposite orders, each by more than any stated margin, and it's otherwise too close to tell if one is within that margin. Signs are counted likewise. A percentage is null where the mean size is within the margin. Agreement between methods doesn't show that they're right.", "quantities": [{"quantity": "segregation energy, in eV: the guest's lowest form at the boundary less its lowest in the bulk, so negative where it's bound", "methods_and_checks": ["r²SCAN relaxations, from a learned potential's search, with the other methods as single points on those structures, scaled to their own lattices. They're at 0 K, with one guest in a small periodic cell. In our tests on 14 cases in metals, twice the area moved the lowest segregation energy by 0.04 eV on average (6% of the mean size, and at most 0.20 eV), and the change in the work of separation by 0.05 eV on average (5% of the mean size, and at most 0.39 eV). Harder searches on other potentials found a form over 0.05 eV lower, in the bulk or at the boundary, in none of 40 random cases, and on the faces in 1 of 40. This sort missed its lab check, of segregation energies in metals. Differences between guests' enthalpies in one metal were off by 0.43 eV, or 139% of their measured size. The median of three of our higher-energy boundaries stood for a polycrystal. Ours is the lowest site's energy at 0 K, while a measurement is made hot, and averages over many sites."], "members": [{"member": "Al", "note": "In our tests transition metals in aluminium still felt their images in cells of this size, so the values may be off by about 0.1 eV, which can be all of a weak binding.", "r²SCAN": 0.0, "PBEsol": -0.03, "RPBE": -0.04}, {"member": "Cu", "r²SCAN": 0.01, "PBEsol": 0.02, "RPBE": 0.01}, {"member": "Rh", "r²SCAN": -0.1, "PBEsol": -0.1, "RPBE": -0.08}, {"member": "Ir", "r²SCAN": -0.14, "PBEsol": -0.13, "RPBE": -0.12}], "agreement": {"margin": 0.05, "all methods": {"on_each_member's_sign": {"agree": 2, "disagree": 0, "too_close_to_tell": 2}, "on_each_pair's_order": {"agree": 3, "disagree": 0, "too_close_to_tell": 3}}, "PBEsol against r²SCAN": {"on_each_member's_sign": {"agree": 2, "disagree": 0, "too_close_to_tell": 2}, "on_each_pair's_order": {"agree": 4, "disagree": 0, "too_close_to_tell": 2}, "mean_difference": -0.0025, "mean_absolute_difference_as_percent_of_the_mean_size": 20.0, "mean_absolute_difference_in_changes_between_members_as_percent_of_their_mean_size": 23.6}, "RPBE against r²SCAN": {"on_each_member's_sign": {"agree": 2, "disagree": 0, "too_close_to_tell": 2}, "on_each_pair's_order": {"agree": 3, "disagree": 0, "too_close_to_tell": 3}, "mean_difference": 0.0, "mean_absolute_difference_as_percent_of_the_mean_size": 32.0, "mean_absolute_difference_in_changes_between_members_as_percent_of_their_mean_size": 36.4}}}, {"quantity": "change in the ideal work of separation, in eV for each guest, when the boundary is parted into two free faces, with the guest in its lowest form on or just under either face", "methods_and_checks": ["r²SCAN relaxations, from a learned potential's search, with the other methods as single points on those structures, scaled to their own lattices. They're at 0 K, with one guest in a small periodic cell. In our tests on 14 cases in metals, twice the area moved the lowest segregation energy by 0.04 eV on average (6% of the mean size, and at most 0.20 eV), and the change in the work of separation by 0.05 eV on average (5% of the mean size, and at most 0.39 eV). Harder searches on other potentials found a form over 0.05 eV lower, in the bulk or at the boundary, in none of 40 random cases, and on the faces in 1 of 40. This sort passed its lab check, of the sign of a guest's effect on cohesion in metals. Most of those measurements are loose, and the size of the change is unchecked."], "members": [{"member": "Al", "note": "In our tests transition metals in aluminium still felt their images in cells of this size, so the values may be off by about 0.1 eV, which can be all of a weak binding.", "r²SCAN": 0.1, "PBEsol": 0.18, "RPBE": 0.19}, {"member": "Cu", "r²SCAN": -0.05, "PBEsol": -0.05, "RPBE": -0.04}, {"member": "Rh", "note": "In r²SCAN, on the faces, the cell without the guest is magnetic, which may be an artefact.", "r²SCAN": -0.32, "PBEsol": -0.31, "RPBE": -0.31}, {"member": "Ir", "r²SCAN": -0.35, "PBEsol": -0.29, "RPBE": -0.31}], "agreement": {"margin": 0.05, "all methods": {"on_each_member's_sign": {"agree": 3, "disagree": 0, "too_close_to_tell": 1}, "on_each_pair's_order": {"agree": 5, "disagree": 0, "too_close_to_tell": 1}}, "PBEsol against r²SCAN": {"on_each_member's_sign": {"agree": 3, "disagree": 0, "too_close_to_tell": 1}, "on_each_pair's_order": {"agree": 5, "disagree": 0, "too_close_to_tell": 1}, "mean_difference": 0.0375, "mean_absolute_difference_as_percent_of_the_mean_size": 18.3, "mean_absolute_difference_in_changes_between_members_as_percent_of_their_mean_size": 17.9}, "RPBE against r²SCAN": {"on_each_member's_sign": {"agree": 3, "disagree": 0, "too_close_to_tell": 1}, "on_each_pair's_order": {"agree": 5, "disagree": 0, "too_close_to_tell": 1}, "mean_difference": 0.0375, "mean_absolute_difference_as_percent_of_the_mean_size": 18.3, "mean_absolute_difference_in_changes_between_members_as_percent_of_their_mean_size": 16.7}}}]}